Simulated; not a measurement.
{"reaction": "NbCl5 + AlH3 → NbHCl4 + AlH2Cl", "what": "Exchange of ligands in the gas: Cl on Nb changes places with H on the Al of AlH3.", "about": "One reaction of two uncharged molecules in the gas. The first is a precursor for atomic layer or chemical vapour deposition, a fragment of one or the product of its earlier exchanges, and the other a co-reactant, etchant, by-product or radical that it may meet. Such reactions run where doses overlap, and are only analogues of those on a surface. The reaction was listed by rule, so the same pair may react faster in another way, and its molecules may never have been made. Each is taken as a monomer, though some, such as BH3 and many of Al's, dimerise. Formulas show which atoms are joined, and no multiple bonds.", "method": {"program": "PySCF 2.15.1, in Gaussian basis sets with density fitting. Elements beyond Kr have scalar-relativistic core potentials, and lighter ones no relativity.", "search": "The learned potential OrbMol-v2 searched each molecule's shapes, conformers and spins. It sought the path from random guesses with the bonds half made, and by drawing the free molecules together, and followed each saddle down on both sides. Isomers of one complex are taken to interconvert freely.", "structures": "The lowest few forms of each molecule and the lowest path's saddles were relaxed in ωB97X-D3(BJ), in def2-TZVP with def2-SVP on C and H. So were that path's intermediates, and the reactants' complex and the deepest one where the potential binds them by over 34 kJ/mol, in one whole spin. That functional also gave the harmonic vibrations (by finite differences), the dipoles, the Mayer bond orders and the Hirshfeld charges, whose free atoms are spherical, spin-restricted Hartree–Fock ones.", "energies": "Single points on those structures in def2-TZVPD, with no counterpoise correction. ωB97M-V is the main method, and each molecule has the spin that is lowest in it. Open shells are unrestricted, and so is a singlet saddle, pair's complex or molecule with a partly filled d shell, where ωB97X-D3(BJ) finds that lower. Those states were tested for stability only in that functional, from which the others start. The d⁰ molecules of Cr, Ru and Os were tested too, unless a doubt says otherwise, but are taken as open shells only where all four functionals prefer that by 8 kJ/mol or more, since exact exchange favours it. Other singlet molecules are restricted and untested. r²SCAN has no exact exchange, and usually puts barriers too low. Spin–orbit coupling is left out, but for the levels of free O, OH and halogen atoms, which are from separate first-order PBE0 runs in our DFT code.", "CCSD(T)": "On restricted Hartree–Fock orbitals with a frozen core, in def2-TZVPP, plus MP2's change on going to def2-QZVPP. It isn't extrapolated to a complete basis. Transition metals' outer s and p shells, and the d shells of Ga to Br and In to I, are correlated in these valence bases with no counterpoise correction, which overbinds their saddles and complexes (by up to 26 kJ/mol, or 39%, in a few tests in MP2).", "thermal_terms": "Ideal gases at 1 bar, of rigid rotors with unscaled harmonic vibrations, each in one conformer. The entropy of modes under about 100 cm⁻¹ is damped by Grimme's formula. All the methods share these terms.", "rates": "Transition-state theory from the free reactants over each saddle, with Eckart's tunnelling. That is in series with their meeting, as hard spheres 5 Å across, and with the products' parting, by detailed balance with such a meeting (or for a single product, with its falling apart at kT/h). They're forward rates, in the limit of high pressure, with any complex in a steady state. An error of 10 kJ/mol changes one eightfold at 300 °C. The shared entropies' error can be tenfold too, and isn't in the spread."}, "known_errors": ["Against measurements on small molecules, ωB97M-V missed three of our five marks. Its reaction enthalpies are off by 7 kJ/mol on average (8%) in 27 cases with no transition metal, which passed, and by 20 (24%) in 14 with one, which missed. Its 16 rates of abstraction are off threefold on average, which passed. Its 12 other rates are off twentyfold, and their changes between like cases by 106%, which missed. The worst are its only two of transition metals: Ti(NMe2)4 with NH3 is ten million times too slow, for no known reason, and Fe(CO)4 with H2, which changes spin, 20,000 times too fast. Its 20 activation energies are off by 7 kJ/mol (42%), which missed. In that order CCSD(T), which lacks that Ti case, is off by 6%, 16%, elevenfold, eightfold and 21%. Four more cases have no calculated rate. Nearly all the rates are of silanes and germanes, and none is of Mo, W, Ru, Rh or Ir, nor of an exchange between centres, a silylation, an addition to an oxo or a transfer of O.", "In 47 random cases with a rate, most of them small, a separate search from other random starts gave one over ten times higher in 1 (2%), by 300,000 times, and over ten times lower in 2.", "DFT refines only the potential's lowest saddle for a stage, unless that fails. "], "molecules": {"NbCl5": {"spin": "singlet", "reacting_bonds": ["Nb–Cl 2.30 Å, order 1.13"], "charges_e": ["Nb +0.74"], "dipole_D": 0.02, "symmetry_number": 6}, "AlH3": {"spin": "singlet", "reacting_bonds": ["Al–H 1.59 Å, order 0.95"], "charges_e": ["Al +0.49"], "dipole_D": 0.0, "symmetry_number": 6}, "NbHCl4": {"spin": "singlet", "reacting_bonds": ["Nb–H 1.70 Å, order 0.95"], "charges_e": ["Nb +0.70"], "dipole_D": 0.23, "symmetry_number": 2}, "AlH2Cl": {"spin": "singlet", "reacting_bonds": ["Al–Cl 2.10 Å, order 1.18"], "charges_e": ["Al +0.52"], "dipole_D": 1.3, "symmetry_number": 2}}, "reaction_enthalpy_at_298_K_kJ_mol": {"ωB97M-V": -69.5, "PW6B95-D3(BJ)": -58.2, "PBE0-D3(BJ)": -60.0, "r²SCAN-D4": -53.4, "CCSD(T)": -63.1, "range": "16.1 kJ/mol, 26% of their mean size", "signs": "agree"}, "of_which_zero_point_kJ_mol": 6.5, "reaction_entropy_at_298_K_J_mol_K": 27.9, "ωB97M-V_reaction_free_energy_at_1_bar_kJ_mol": {"100 °C": -80.1, "200 °C": -83.1, "300 °C": -86.2, "400 °C": -89.2}, "paths": [{"whole_spin": "singlet", "tries": 64, "path": "The lowest found. A lower one may exist.", "stages": [{"no_barrier": "On the potential the free reactants can fall together into an intermediate with both the old and the new bonds with no barrier. ωB97X-D3(BJ) single points at 25 places on that approach, from +1 to -160 kJ/mol over those molecules in their lowest spins, show none over 4 kJ/mol, though one between two of them wouldn't show, and that functional and basis tend to bind more than ωB97M-V does."}, {"saddle_between": "an intermediate with both the old and the new bonds and the products' complex, by descents in DFT", "imaginary_mode_cm-1": "172i", "enthalpy_over_the_free_reactants_at_298_K_kJ_mol": {"ωB97M-V": -106.5, "PW6B95-D3(BJ)": -110.8, "PBE0-D3(BJ)": -108.3, "r²SCAN-D4": -100.7, "CCSD(T)": -103.6, "range": "10.1 kJ/mol, 10% of their mean size", "signs": "agree"}, "of_which_zero_point_kJ_mol": 13.0, "entropy_at_298_K_J_mol_K": -148.0, "parting": ["Nb–Cl 2.65 Å, order 0.50", "Al–H 1.89 Å, order 0.22"], "forming": ["Nb–H 1.76 Å, order 0.71", "Al–Cl 2.21 Å, order 0.76"], "other_bonds_between_the_two": ["Nb–Al 3.11 Å, order 0.21", "Cl–Al 2.73 Å, order 0.23"], "charge_on_the_first_reactants_atoms_e": 0.06, "structure_Å": "Nb 0.00 0.00 0.00; Cl -0.24 1.96 -1.06; Cl -1.35 -1.10 -1.59; Cl 1.99 0.53 0.94; Cl 0.31 -2.42 1.02; Cl -1.45 0.09 1.75; Al 0.73 -2.81 -1.11; H 1.13 -0.96 -0.95; H 2.26 -2.81 -1.50; H -0.26 -3.86 -1.72"}], "lowest_complexes_found": [{"what": "the products' complex", "enthalpy_over_the_free_reactants_at_298_K_kJ_mol": {"ωB97M-V": -180.7, "PW6B95-D3(BJ)": -173.6, "PBE0-D3(BJ)": -173.6, "r²SCAN-D4": -161.9, "range": "18.8 kJ/mol, 11% of their mean size", "signs": "agree"}, "entropy_at_298_K_J_mol_K": -132.5, "parting": ["Nb–Cl 4.35 Å, order 0.00", "Al–H 2.68 Å, order 0.00"], "forming": ["Nb–H 1.71 Å, order 0.92", "Al–Cl 2.10 Å, order 1.18"], "other_bonds_between_the_two": ["Nb–Al 3.02 Å, order 0.27", "Nb–H 1.86 Å, order 0.52", "Cl–Al 2.23 Å, order 0.72"], "charge_on_the_first_reactants_atoms_e": -0.03}, {"what": "an intermediate with both the old and the new bonds", "enthalpy_over_the_free_reactants_at_298_K_kJ_mol": {"ωB97M-V": -129.3, "PW6B95-D3(BJ)": -133.7, "PBE0-D3(BJ)": -131.7, "r²SCAN-D4": -128.0, "range": "5.7 kJ/mol, 4% of their mean size", "signs": "agree"}, "entropy_at_298_K_J_mol_K": -143.1, "parting": ["Nb–Cl 2.59 Å, order 0.54", "Al–H 1.72 Å, order 0.36"], "forming": ["Nb–H 1.86 Å, order 0.55", "Al–Cl 2.23 Å, order 0.71"], "other_bonds_between_the_two": ["Nb–Al 3.09 Å, order 0.23"], "charge_on_the_first_reactants_atoms_e": 0.08}]}], "rates": {"°C": [100, 200, 300, 400], "log10_rate_constant_cm3_per_molecule_and_s": {"ωB97M-V": [-9.4, -9.3, -9.3, -9.2], "PW6B95-D3(BJ)": [-9.4, -9.3, -9.3, -9.2], "PBE0-D3(BJ)": [-9.4, -9.3, -9.3, -9.2], "r²SCAN-D4": [-9.4, -9.3, -9.3, -9.2], "CCSD(T)": [-9.4, -9.3, -9.3, -9.2], "range": [0.0, 0.0, 0.0, 0.0]}, "ωB97M-V_log10_chance_per_collision": [0.0, 0.0, 0.0, 0.0], "ωB97M-V_limited_at_300_°C_by": "the reactants' meeting, so this is only a ceiling, and the need to line up can make the real rate far lower", "ωB97M-V_tunnelling_factor_at_the_highest_saddle": [1.0, 1.0, 1.0, 1.0]}, "doubts": ["Some of these results are doubtful; see the notes after them."], "notes_on_the_results": {"doubts": ["Its highest saddle lies below the free reactants in electronic energy, where transition-state theory overstates the rate."]}, "run_times": ["search over shapes, conformers and spins, with the learned potential OrbMol-v2, 4 runs (4 to 6 atoms): 13 to 20 s each on 4 vCPUs (AMD EPYC, Intel Xeon).", "ωB97X-D3(BJ) relaxations and vibrations, and single points in four functionals, in PySCF, 2 runs (6 atoms): 277 to 462 s each on 8 vCPUs (AMD EPYC).", "ωB97X-D3(BJ) relaxations and vibrations, and single points in four functionals, in PySCF, 2 runs (4 atoms): 15 to 25 s each on 4 vCPUs (AMD EPYC).", "search for a reaction's path, with the learned potential OrbMol-v2 (10 atoms): 268 s on 16 vCPUs (AMD EPYC).", "ωB97X-D3(BJ) single points along a path, in PySCF (10 atoms): 363 s on 8 vCPUs (AMD EPYC).", "ωB97X-D3(BJ) saddle search and vibrations, and single points in four functionals, in PySCF (10 atoms): 2,697 s on 8 vCPUs (AMD EPYC).", "ωB97X-D3(BJ) relaxation of a complex, its vibrations, and single points in four functionals, in PySCF, 2 runs (10 atoms): 882 to 1,028 s each on 8 vCPUs (AMD EPYC).", "CCSD(T) in a triple-zeta basis, and MP2 in that and a quadruple-zeta one, in PySCF, 2 runs (6 to 10 atoms): 583 to 3,045 s each on 16 vCPUs (AMD EPYC, Intel Xeon).", "CCSD(T) in a triple-zeta basis, and MP2 in that and a quadruple-zeta one, in PySCF, 2 runs (4 atoms): 7 to 17 s each on 4 vCPUs (AMD EPYC).", "CCSD(T) in a triple-zeta basis, and MP2 in that and a quadruple-zeta one, in PySCF (6 atoms): 419 s on 8 vCPUs (Intel Xeon)."]}